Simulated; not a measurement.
{"series": "Adsorption of the methylaluminium chlorides on α-cristobalite SiO₂(101) with 4.9 Si–H per nm²", "what_changes": "the number of Cl", "about": "These values are gathered from the members' own records, and the series may have further members that aren't given here. A pair of members is compared in the methods that have both. The methods disagree on it if two put it in opposite orders, each by more than any stated margin, and it's otherwise too close to tell if one is within that margin. Signs are counted likewise. A percentage is null where the mean size is within the margin. Agreement between methods doesn't show that they're right.", "quantities": [{"quantity": "adsorption energy, in eV", "methods_and_checks": ["Plane-wave PAW DFT, with one adsorbate in a periodic slab's cell. A learned potential proposed the poses, r²SCAN+rVV10 relaxed the best, and the other functionals took its lowest structure, which they relaxed again on metals and left as it was elsewhere, so another form may be lower in them. Each value is for the lowest structure found in which the adsorbate stays whole, counted from the clean slab and the free adsorbate, and is negative for binding. A member that reacted in every start, or in effect in its lowest structure, is missing. Reactions weren't searched for and no barrier was calculated, so a member with no remark on a lower product may be only metastable too. Members can also differ in their cell, as each one's coverage shows, and unlike surfaces in their slab's thickness and in how fully they're ended."], "members": [{"member": "AlMe3", "note": "0.6 per nm²; Al bonded to the surface's O at 2.20 Å; counted from the monomer, though its vapour can be largely dimers; its class is unchecked against measurements", "r²SCAN+rVV10": -0.58, "rev-vdW-DF2": -0.47, "RPBE-D3": -0.44, "HSE06-D3": -0.64, "ωB97M-V": -0.63}, {"member": "AlMe2Cl", "note": "0.6 per nm²; Al bonded to the surface's O at 2.12 Å; counted from the monomer, though its vapour can be largely dimers; its class is unchecked against measurements", "r²SCAN+rVV10": -0.69, "rev-vdW-DF2": -0.57, "RPBE-D3": -0.54, "HSE06-D3": -0.77, "ωB97M-V": -0.75}, {"member": "AlCl3", "note": "0.6 per nm²; Al bonded to the surface's O at 1.98 Å; counted from the monomer, though its vapour can be largely dimers; its class is unchecked against measurements", "r²SCAN+rVV10": -0.96, "rev-vdW-DF2": -0.82, "RPBE-D3": -0.79, "HSE06-D3": -1.07, "ωB97M-V": -1.03}], "agreement": {"margin": 0.05, "all methods": {"on_each_member's_sign": {"agree": 3, "disagree": 0}, "on_each_pair's_order": {"agree": 3, "disagree": 0}}, "rev-vdW-DF2 against r²SCAN+rVV10": {"on_each_member's_sign": {"agree": 3, "disagree": 0}, "on_each_pair's_order": {"agree": 3, "disagree": 0}, "mean_difference": 0.123, "mean_absolute_difference_as_percent_of_the_mean_size": 16.6, "mean_absolute_difference_in_changes_between_members_as_percent_of_their_mean_size": 7.9}, "RPBE-D3 against r²SCAN+rVV10": {"on_each_member's_sign": {"agree": 3, "disagree": 0}, "on_each_pair's_order": {"agree": 3, "disagree": 0}, "mean_difference": 0.153, "mean_absolute_difference_as_percent_of_the_mean_size": 20.6, "mean_absolute_difference_in_changes_between_members_as_percent_of_their_mean_size": 7.9}, "HSE06-D3 against r²SCAN+rVV10": {"on_each_member's_sign": {"agree": 3, "disagree": 0}, "on_each_pair's_order": {"agree": 3, "disagree": 0}, "mean_difference": -0.0833, "mean_absolute_difference_as_percent_of_the_mean_size": 11.2, "mean_absolute_difference_in_changes_between_members_as_percent_of_their_mean_size": 13.2}, "ωB97M-V against r²SCAN+rVV10": {"on_each_member's_sign": {"agree": 3, "disagree": 0}, "on_each_pair's_order": {"agree": 3, "disagree": 0}, "mean_difference": -0.06, "mean_absolute_difference_as_percent_of_the_mean_size": 8.1, "mean_absolute_difference_in_changes_between_members_as_percent_of_their_mean_size": 5.3}}}]}